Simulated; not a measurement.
{"formula": "Mg4Pt7Si6", "space_group": "Im-3m", "property": "plasma frequency and Fermi velocity", "method": {"name": "r²SCAN", "program": "The DFT code and BoltzTraP2 26.3.1", "known_error": "In our tests on 28 metals, its plasma frequencies missed the measured ones by 13% in the median and were mostly too high, most of all in the magnets Fe and FeSn, at 1.7 and 2.6 times the measured."}, "notes": ["BoltzTraP2 interpolated the bands from 84 irreducible k-points. The sums over the Fermi surface are at 300 K, without spin–orbit coupling. The plasma frequency is Drude's, unscreened. All electrons are taken to have one mean free path λ, which isn't calculated. Correlations that make electrons heavier are left out."], "caution": "Some of these results are doubtful; see the notes after them.", "values": {"plasma_frequency_eV": 1.41, "rms_fermi_velocity_1e5_m_per_s": 2.96, "resistivity_times_mean_free_path_1e-16_ohm_m2": 77.3}, "structure": {"cell": {"a": 8.046}, "sites": [["Mg", "8c", 0.25, 0.25, 0.25], ["Pt", "2a", 0, 0, 0], ["Pt", "12d", 0.25, 0, 0.5], ["Si", "12e", 0.3192, 0, 0]], "relaxed_in": "r²SCAN", "starting_structure": "a guess, made by putting other elements into another crystal's structure, and relaxing or resizing it with learned potentials"}, "ground_state": {"method": "r²SCAN", "program": "dft", "energy_above_hull_meV_per_atom": 0, "magnetic_order": "none"}, "notes_on_the_results": {"notes": ["On their own k-mesh, these sums have 0.13 states per eV and atom at the Fermi level.", "In this method it has few carriers, whose number rests on a slight overlap of the bands, so these figures are only rough.", "The remaining notes are on the crystal's structure and ground state.", "Spin–orbit coupling takes the ground state's density of states at the Fermi level from 0.13 to 0.18 per eV per atom."]}, "run_times": {"this_property": ["r²SCAN single point with band energies (17 atoms, 6×6×6 k-mesh, bands at 20 k-points): 16 s on 4 vCPUs (AMD EPYC).", "r²SCAN single point with band energies, 4 runs (17 atoms, 6×6×6 k-mesh): from 8 s (bands at 47 k-points) to 39 s (bands at 320 k-points) on 16 vCPUs, summing to 86 s.", "BoltzTraP2, band interpolation and Boltzmann transport, 3 runs (17 atoms, 5 bands): from 4 s (20 irreducible k-points) to 4 s (84 irreducible k-points) on 4 vCPUs (AMD EPYC), summing to 12 s.", "Together these used 25 vCPU-minutes."]}}